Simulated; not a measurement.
{"formula": "Hf6RhSe2", "space_group": "P-62m", "property": "plasma frequency and Fermi velocity", "method": {"name": "r²SCAN", "program": "The DFT code and BoltzTraP2 26.3.1", "known_error": "In our tests on 28 metals, its plasma frequencies missed the measured ones by 13% in the median and were mostly too high, most of all in the magnets Fe and FeSn, at 1.7 and 2.6 times the measured."}, "notes": ["BoltzTraP2 interpolated the bands from 120 irreducible k-points. The sums over the Fermi surface are at 300 K, without spin–orbit coupling. The plasma frequency is Drude's, unscreened. All electrons are taken to have one mean free path λ, which isn't calculated. Correlations that make electrons heavier are left out."], "caution": "Some of these results are doubtful; see the notes after them.", "structure": {"cell": {"a": 7.518, "c": 3.538}, "sites": [["Hf", "3f", 0.4119, 0, 0], ["Hf", "3g", 0.7452, 0, 0.5], ["Rh", "1a", 0, 0, 0], ["Se", "2d", "1/3", "2/3", 0.5]], "relaxed_in": "r²SCAN", "starting_structure": "a guess, made by putting other elements into a structure that a learned potential had relaxed, and scaling its cell"}, "values": {"plasma_frequency_eV": 3.57, "rms_fermi_velocity_1e5_m_per_s": 4.38, "resistivity_times_mean_free_path_1e-16_ohm_m2": 17.3, "lowest_plasma_frequency_eV": 1.71, "highest_plasma_frequency_eV": 5.7, "resistivity_times_mean_free_path_along_best_axis_1e-16_ohm_m2": 6.85, "resistivity_times_mean_free_path_along_worst_axis_1e-16_ohm_m2": 72.5}, "ground_state": {"method": "r²SCAN", "program": "dft", "energy_above_hull_meV_per_atom": 116, "magnetic_order": "none"}, "notes_on_the_results": {"notes": ["The plasma frequency is 1.71 eV in the ab plane and 5.70 along c, with a root mean square of 3.57. On their own k-mesh, these sums have 0.49 states per eV and atom at the Fermi level.", "The resistivity times λ is 72.5 × 10⁻¹⁶ Ω m² in the ab plane and 6.85 along c, with a harmonic mean of 17.3.", "Its free electrons move almost only along one direction. Such a metal often opens a gap by a Peierls distortion, which needs a larger cell or less symmetry than the relaxation allows."]}, "run_times": {"this_property": ["r²SCAN single point with band energies, 2 runs (9 atoms, 297 k-points): 47 s (bands at 49 k-points) and 72 s (bands at 120 k-points) on 4 vCPUs (Intel Xeon).", "r²SCAN single point with band energies (9 atoms, 297 k-points, bands at 320 k-points): 21 s on 16 vCPUs (AMD EPYC).", "BoltzTraP2, band interpolation and Boltzmann transport, 2 runs (9 atoms, 9 bands): 5 s (49 irreducible k-points) and 5 s (120 irreducible k-points) on 4 vCPUs (AMD EPYC).", "Together these used 14 vCPU-minutes."]}}